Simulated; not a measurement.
{"property": "nucleation of a metal on a surface: a small cluster, flat against heaped", "metal": "Ag", "atoms": 4, "substrate": "bare ZrN(100)", "series": ["Ag clusters on bare ZrN(100), by the number of atoms", "Clusters of 4 atoms on bare ZrN(100), by the metal", "Clusters of 4 Ag atoms, by the substrate"], "slab": "The slab was cut from the bulk crystal, with 4 atomic layers. The lowest 2 are held at the bulk's places. Its cell has 104 atoms. ", "method": "Plane-wave PAW DFT, with a dipole correction, a 3×3 k-mesh and 0.15 eV of Gaussian smearing, from which the energies are extrapolated to none. r²SCAN+rVV10 (cutoff 510 eV) chose the structures. RPBE (510 eV) and PBEsol (510 eV) relaxed those again wherever they give a value, with no wider search. All are on r²SCAN+rVV10's lattice. In the DFT code each final energy had a search for lower electronic states with collinear spins, which doesn't try every magnetic order. There is no spin–orbit, zero-point or thermal term, and no vibrations were calculated. The free atom is in each method's lowest state, which needn't be the real atom's.", "search": "The learned potentials PET-MAD-S v1.6.0 and PET-OMat-S v1.0.0 (with D3) and a third one relaxed 466 random, grown and altered starts, and any that split or came within 4.3 Å of its periodic image was dropped. r²SCAN+rVV10 at 450 eV on a 2×2 k-mesh shifted off Γ began to relax 15 of their low structures, and went on with 5, of which 4 had the full settings. A potential also chose some of the relaxations' steps, but every structure here ends on DFT's own forces (at most 0.06 eV/Å, or 0.08 in the other relaxed methods).", "definitions": "A cluster is heaped if an atom sits on top of others, or stands over 1.2 Å above one and clearly further from the slab, so an upright one counts. Any other is called flat, and can be tilted, puckered or even three-dimensional. Either may be a saddle. One under which a bond of the slab has parted counts apart, as reacted. Reactions, alloying and defects weren't searched for. But for their difference, the energies are of the lower of flat and heaped, and a positive binding is a gain.", "known_errors": "This method missed our own marks against measurements. In r²SCAN+rVV10, dimers' binding on metals had a median error of 47% (0.09 eV; always guessing the measured median gives 34%), too strong in 6 of 14, with the right sign in 10 of 11 changes over 0.1 eV. Lone atoms' binding, nearly all on metals, had a median error of 26% (0.53 eV; always guessing the measured median gives 15%), too strong in 21 of 26, with the right sign in 48 of 62 changes over 0.1 eV. Whether the flat cluster of six is the lower gave the observed wetting in 50 of 59 pairs, and wrongly said 'wets' in 9 and 'does not wet' in 0, while guessing that metals alone are wetted gets 50. No nitride, silica or passivated face was among these. A search of twice the effort from another seed, on 25 random pairs of this sort, ended over 0.1 eV lower for 8 of 129 structures and as much higher for 1 (by at most 1.2 eV, or 11% of that one's binding against free atoms). It found 6 forms that the first hadn't, and missed 3. With a denser mesh (and a metal one layer thicker) or a wider sheet, the binding per atom of 12 clusters of four against free atoms moved by at most 0.09 eV (2%). Heaped less flat moved by at most 0.11 eV (10% of its mean size), but for one case whose new search missed the lowest heap, by 2.0 eV.", "doubts": ["Some of these results are doubtful; see the notes after them."], "energies_eV": {"binding per atom, against lone adatoms": {"r²SCAN+rVV10": 0.32, "RPBE": 0.11, "PBEsol": 0.37}, "binding of the last atom, against a lone adatom": {"r²SCAN+rVV10": 0.67, "RPBE": 0.44, "PBEsol": 0.88}, "energy per atom over the bulk metal": {"r²SCAN+rVV10": 0.73, "RPBE": 0.44, "PBEsol": 0.77}, "binding per atom, against free atoms": {"r²SCAN+rVV10": 2.44, "RPBE": 1.58, "PBEsol": 2.32}, "binding against two clusters, of 2 and 2 atoms": {"r²SCAN+rVV10": 0.92, "RPBE": 0.54, "PBEsol": 1.14}}, "agreement_on_the_sign": {"binding per atom, against lone adatoms": "all 3 methods agree"}, "forms_not_found": {"heaped": "Of the heaped structures that r²SCAN+rVV10 followed, 3 became flat."}, "structures_in_r²SCAN+rVV10": {"surface_cell_ang": [[11.67, 0.0], [0.0, 11.67]], "flat": {"shape": "planar", "raised_atoms": 0, "distances_between_neighbours_ang": [2.72, 2.72, 2.72, 2.72, 2.92], "each_atom's_nearest_in_the_slab_ang": ["N 2.71, Zr 3.04, Zr 3.05", "N 2.71, Zr 3.04, Zr 3.05", "Zr 3.08, Zr 3.09, N 3.13, N 3.24", "Zr 3.08, Zr 3.09, N 3.13, N 3.24"], "heights_over_the_clean_slab's_highest_atom_but_H_ang": [2.46, 2.46, 2.61, 2.61], "largest_move_of_a_slab_atom_but_H_ang": 0.16, "bader_charge_e": -1.17, "atoms'_Hirshfeld_moments_muB": [0.0, 0.0, 0.0, 0.0], "moment_of_the_cell_muB": 0.0, "work_function_eV": 3.44, "binding_within_the_cluster_lifted_off_and_frozen_eV": 4.8, "binding_of_that_frozen_cluster_to_the_slab_eV": 4.96, "distance_to_its_periodic_image_ang": 8.3, "atoms_from_its_middle_ang": ["Ag 1.90 -1.27 -0.07", "Ag -1.90 1.27 -0.07", "Ag 0.81 1.21 0.07", "Ag -0.81 -1.21 0.07"], "nearest_slab_atoms_ang": ["N -2.71 1.81 -2.60", "N 2.71 -1.81 -2.61", "Zr -0.43 2.26 -2.55", "Zr 0.43 -2.26 -2.55", "Zr -2.25 -0.47 -2.55", "Zr 2.25 0.47 -2.55", "N 0.00 0.00 -2.69", "N 1.81 2.72 -2.61", "N -1.81 -2.72 -2.61"]}}, "lone_adatom": {"binding_against_the_free_atom_eV": {"r²SCAN+rVV10": 2.12, "RPBE": 1.47, "PBEsol": 1.94}, "in_r²SCAN+rVV10": {"each_atom's_nearest_in_the_slab_ang": ["Zr 3.01, Zr 3.01, N 3.10, N 3.13"], "heights_over_the_clean_slab's_highest_atom_but_H_ang": [2.51], "largest_move_of_a_slab_atom_but_H_ang": 0.13, "bader_charge_e": -0.6, "atoms'_Hirshfeld_moments_muB": [0.0], "moment_of_the_cell_muB": 0.0, "work_function_eV": 2.9}}, "free_atom's_unpaired_electrons": {"r²SCAN+rVV10": 1.0, "RPBE": 1.0, "PBEsol": 1.0}, "bulk_metal_cohesive_energy_eV": {"r²SCAN+rVV10": 3.17, "RPBE": 2.02, "PBEsol": 3.09}, "clean_slab_in_r²SCAN+rVV10": {"work_function_eV": 2.29}, "other_runs": "Those of the lone adatom, the clean slab and the other references are in this pair's record of two atoms, and each smaller cluster's in its own.", "notes_on_the_results": {"doubts": ["With 4 Ag a learned potential gave a lower structure that came too near its periodic image, such as an endless chain, so a larger cell may hold a lower and longer shape."]}, "run_times": ["relaxations with a learned potential, and not DFT, 5 runs (108 atoms): 2 to 16 s each on one shared H100.", "search for a cluster's structures on the learned potential PET-MAD-S v1.6.0 (108 atoms): 369 s on 8 vCPUs (AMD EPYC).", "search for a cluster's structures on the learned potential PET-OMat-S v1.0.0 (108 atoms): 313 s on 8 vCPUs (AMD EPYC).", "r²SCAN+rVV10 points of a first look at a cluster, in the DFT code, 5 runs (108 atoms): 82 to 116 s each on 8 vCPUs (AMD EPYC).", "r²SCAN+rVV10 points of a first look at a cluster (first steps chosen on PET-OMat-S v1.0.0, corrected to them), in the DFT code, 6 runs (108 atoms): 92 to 106 s each on 8 vCPUs (AMD EPYC).", "r²SCAN+rVV10 points of a first look at a cluster (first steps chosen on PET-MAD-S v1.6.0, corrected to them), in the DFT code, 4 runs (108 atoms): 92 to 130 s each on 8 vCPUs (AMD EPYC).", "r²SCAN+rVV10 points that relax a cluster (first steps chosen on PET-OMat-S v1.0.0, corrected to them), in the DFT code (108 atoms): 224 s on 8 vCPUs (AMD EPYC).", "r²SCAN+rVV10 points that relax a cluster, with the search for lower states (first steps chosen on PET-MAD-S v1.6.0, corrected to them), in the DFT code (108 atoms): 380 s on 32 vCPUs (AMD EPYC).", "r²SCAN+rVV10 points that relax a cluster, with the search for lower states, in the DFT code, 3 runs (108 atoms): 671 to 1,154 s each on 32 vCPUs (AMD EPYC).", "RPBE points that relax a cluster, with the search for lower states, in the DFT code (108 atoms): 1,136 s on 32 vCPUs (Intel Xeon).", "PBEsol points that relax a cluster, with the search for lower states, in the DFT code (108 atoms): 243 s on 32 vCPUs (AMD EPYC).", "r²SCAN+rVV10 single points of a cluster lifted off its slab, with the search for lower states, in the DFT code (4 atoms): 41 s on 8 vCPUs (AMD EPYC)."]}